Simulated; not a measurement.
{"series": "Selective deposition: each precursor on a layer of PhPO₃H₂ [phenylphosphonic acid] on bare W(110)", "what_changes": "the precursor", "about": "These values are gathered from the members' own records, and the series may have further members that aren't given here. A pair of members is compared in the methods that have both. The methods disagree on it if two put it in opposite orders, each by more than any stated margin, and it's otherwise too close to tell if one is within that margin. Signs are counted likewise. A percentage is null where the mean size is within the margin. Agreement between methods doesn't show that they're right.", "quantities": [{"quantity": "the whole precursor's adsorption energy on the full layer, in eV", "methods_and_checks": ["Plane-wave PAW DFT on slabs in the DFT code. Learned potentials proposed the structures, r²SCAN+rVV10 converged them, and any other method is a single point on those. Energies have no zero-point terms. Each member has the fastest of its searched reactions, by transition-state theory at 250 °C and 10 Pa, so the sort can change along the series. A product can fall back until its by-product leaves, or until a further step uses it up, which is assumed to take a second. An H atom that splits off an arriving molecule on a metal is assumed not to return. The layer is one packing in a small periodic cell, on an ideal slab, and a missing molecule repeats in every cell. A real layer has a range of gaps, and boundaries and dirt, and can spread aside to make room. A co-reactant can also change it, as by hydrolysing a silane's remaining ligands. So these numbers don't say whether a real film grows. No barrier in a layer has been checked against a measurement. Forty cases on layers were searched again, from another seed and with twice the effort. In r²SCAN+rVV10, 76 bound states moved by 0.06 eV on average (5% of the binding), and three were lower by 0.2 to 0.9 eV. 126 reactions' tops moved by 0.15 eV (13% of their mean distance from the gas's level): 12 were lower by 0.2 to 1.3 eV, and 14 higher by 0.2 to 1.0. So the fastest rate at 250 °C moved over a hundredfold on 17 of 75 faces. Both searches share their potentials and their rules for sites, and can miss the same path. These are calculated steps on ideal slabs, and no forecast of whether or where a film grows, even where the methods agree. A rule that we built on such steps called 22 of 50 published cases of selective deposition rightly (44%), where always saying “no selectivity” gets 25."], "members": [{"member": "Hf(NMe₂)₄ [tetrakis(dimethylamido)hafnium]", "r²SCAN+rVV10": -1.03, "rev-vdW-DF2": -0.83, "optB88-vdW": -1.12}, {"member": "HfCl₄ [hafnium tetrachloride]", "r²SCAN+rVV10": -1.51, "rev-vdW-DF2": -1.14, "optB88-vdW": -1.33}, {"member": "MoCl₅ [molybdenum pentachloride]", "note": "It's held by a transfer of charge, with no bond, and so this depends on its coverage.", "r²SCAN+rVV10": -2.75, "rev-vdW-DF2": -2.24, "optB88-vdW": -2.49}], "agreement": {"margin": 0.1, "all methods": {"on_each_member's_sign": {"agree": 3, "disagree": 0}, "on_each_pair's_order": {"agree": 3, "disagree": 0}}, "rev-vdW-DF2 against r²SCAN+rVV10": {"on_each_member's_sign": {"agree": 3, "disagree": 0}, "on_each_pair's_order": {"agree": 3, "disagree": 0}, "mean_difference": 0.36, "mean_absolute_difference_as_percent_of_the_mean_size": 20.4, "mean_absolute_difference_in_changes_between_members_as_percent_of_their_mean_size": 18.0}, "optB88-vdW against r²SCAN+rVV10": {"on_each_member's_sign": {"agree": 3, "disagree": 0}, "on_each_pair's_order": {"agree": 3, "disagree": 0}, "mean_difference": 0.117, "mean_absolute_difference_as_percent_of_the_mean_size": 10.0, "mean_absolute_difference_in_changes_between_members_as_percent_of_their_mean_size": 20.3}}}, {"quantity": "the energy of the fastest reaction's top on the full layer, from the reactants, in eV", "methods_and_checks": ["Plane-wave PAW DFT on slabs in the DFT code. Learned potentials proposed the structures, r²SCAN+rVV10 converged them, and any other method is a single point on those. Energies have no zero-point terms. Each member has the fastest of its searched reactions, by transition-state theory at 250 °C and 10 Pa, so the sort can change along the series. A product can fall back until its by-product leaves, or until a further step uses it up, which is assumed to take a second. An H atom that splits off an arriving molecule on a metal is assumed not to return. The layer is one packing in a small periodic cell, on an ideal slab, and a missing molecule repeats in every cell. A real layer has a range of gaps, and boundaries and dirt, and can spread aside to make room. A co-reactant can also change it, as by hydrolysing a silane's remaining ligands. So these numbers don't say whether a real film grows. No barrier in a layer has been checked against a measurement. Forty cases on layers were searched again, from another seed and with twice the effort. In r²SCAN+rVV10, 76 bound states moved by 0.06 eV on average (5% of the binding), and three were lower by 0.2 to 0.9 eV. 126 reactions' tops moved by 0.15 eV (13% of their mean distance from the gas's level): 12 were lower by 0.2 to 1.3 eV, and 14 higher by 0.2 to 1.0. So the fastest rate at 250 °C moved over a hundredfold on 17 of 75 faces. Both searches share their potentials and their rules for sites, and can miss the same path. These are calculated steps on ideal slabs, and no forecast of whether or where a film grows, even where the methods agree. A rule that we built on such steps called 22 of 50 published cases of selective deposition rightly (44%), where always saying “no selectivity” gets 25."], "members": [{"member": "Hf(NMe₂)₄ [tetrakis(dimethylamido)hafnium]", "note": "[C₆H₅O₃P]H* + Hf(NMe₂)₄ → [C₆H₅O₃P]Hf(NMe₂)₃* + HNMe₂, where the inhibitor's group is in square brackets, and the product has changes beyond this equation (1 more N–H bond formed with the surface's H). It's taken to have no barrier, which DFT didn't test. Somewhere on its path other bonds changed too, or an inhibitor was pushed up."}, {"member": "HfCl₄ [hafnium tetrachloride]", "note": "[C₆H₅O₃P]H* + HfCl₄ → [C₆H₅O₃P]HfCl₃* + HCl, where the inhibitor's group is in square brackets.", "r²SCAN+rVV10": -0.78, "rev-vdW-DF2": -0.51, "optB88-vdW": -0.67}, {"member": "MoCl₅ [molybdenum pentachloride]", "note": "[C₆H₅O₃P]H* + MoCl₅ → [C₆H₅O₃P]MoCl₄* + HCl, where the inhibitor's group is in square brackets.", "r²SCAN+rVV10": -2.1, "rev-vdW-DF2": -1.6, "optB88-vdW": -1.85}], "agreement": {"margin": 0.1, "all methods": {"on_each_member's_sign": {"agree": 2, "disagree": 0}, "on_each_pair's_order": {"agree": 1, "disagree": 0}}, "rev-vdW-DF2 against r²SCAN+rVV10": {"on_each_member's_sign": {"agree": 2, "disagree": 0}, "on_each_pair's_order": {"agree": 1, "disagree": 0}, "mean_difference": 0.385, "mean_absolute_difference_as_percent_of_the_mean_size": 26.7, "mean_absolute_difference_in_changes_between_members_as_percent_of_their_mean_size": 17.4}, "optB88-vdW against r²SCAN+rVV10": {"on_each_member's_sign": {"agree": 2, "disagree": 0}, "on_each_pair's_order": {"agree": 1, "disagree": 0}, "mean_difference": 0.18, "mean_absolute_difference_as_percent_of_the_mean_size": 12.5, "mean_absolute_difference_in_changes_between_members_as_percent_of_their_mean_size": 10.6}}}, {"quantity": "the whole precursor's adsorption energy on the layer with one molecule missing, in eV", "methods_and_checks": ["Plane-wave PAW DFT on slabs in the DFT code. Learned potentials proposed the structures, r²SCAN+rVV10 converged them, and any other method is a single point on those. Energies have no zero-point terms. Each member has the fastest of its searched reactions, by transition-state theory at 250 °C and 10 Pa, so the sort can change along the series. A product can fall back until its by-product leaves, or until a further step uses it up, which is assumed to take a second. An H atom that splits off an arriving molecule on a metal is assumed not to return. The layer is one packing in a small periodic cell, on an ideal slab, and a missing molecule repeats in every cell. A real layer has a range of gaps, and boundaries and dirt, and can spread aside to make room. A co-reactant can also change it, as by hydrolysing a silane's remaining ligands. So these numbers don't say whether a real film grows. No barrier in a layer has been checked against a measurement. Forty cases on layers were searched again, from another seed and with twice the effort. In r²SCAN+rVV10, 76 bound states moved by 0.06 eV on average (5% of the binding), and three were lower by 0.2 to 0.9 eV. 126 reactions' tops moved by 0.15 eV (13% of their mean distance from the gas's level): 12 were lower by 0.2 to 1.3 eV, and 14 higher by 0.2 to 1.0. So the fastest rate at 250 °C moved over a hundredfold on 17 of 75 faces. Both searches share their potentials and their rules for sites, and can miss the same path. These are calculated steps on ideal slabs, and no forecast of whether or where a film grows, even where the methods agree. A rule that we built on such steps called 22 of 50 published cases of selective deposition rightly (44%), where always saying “no selectivity” gets 25."], "members": [{"member": "Hf(NMe₂)₄ [tetrakis(dimethylamido)hafnium]", "r²SCAN+rVV10": -2.6, "rev-vdW-DF2": -1.98, "optB88-vdW": -2.09}, {"member": "HfCl₄ [hafnium tetrachloride]", "r²SCAN+rVV10": -3.18, "rev-vdW-DF2": -2.73, "optB88-vdW": -2.76}, {"member": "MoCl₅ [molybdenum pentachloride]", "r²SCAN+rVV10": -6.79, "rev-vdW-DF2": -6.13, "optB88-vdW": -6.06}], "agreement": {"margin": 0.1, "all methods": {"on_each_member's_sign": {"agree": 3, "disagree": 0}, "on_each_pair's_order": {"agree": 3, "disagree": 0}}, "rev-vdW-DF2 against r²SCAN+rVV10": {"on_each_member's_sign": {"agree": 3, "disagree": 0}, "on_each_pair's_order": {"agree": 3, "disagree": 0}, "mean_difference": 0.577, "mean_absolute_difference_as_percent_of_the_mean_size": 13.8, "mean_absolute_difference_in_changes_between_members_as_percent_of_their_mean_size": 5.0}, "optB88-vdW against r²SCAN+rVV10": {"on_each_member's_sign": {"agree": 3, "disagree": 0}, "on_each_pair's_order": {"agree": 3, "disagree": 0}, "mean_difference": 0.553, "mean_absolute_difference_as_percent_of_the_mean_size": 13.2, "mean_absolute_difference_in_changes_between_members_as_percent_of_their_mean_size": 7.4}}}, {"quantity": "the energy of the fastest reaction's top on the layer with one molecule missing, from the reactants, in eV", "methods_and_checks": ["Plane-wave PAW DFT on slabs in the DFT code. Learned potentials proposed the structures, r²SCAN+rVV10 converged them, and any other method is a single point on those. Energies have no zero-point terms. Each member has the fastest of its searched reactions, by transition-state theory at 250 °C and 10 Pa, so the sort can change along the series. A product can fall back until its by-product leaves, or until a further step uses it up, which is assumed to take a second. An H atom that splits off an arriving molecule on a metal is assumed not to return. The layer is one packing in a small periodic cell, on an ideal slab, and a missing molecule repeats in every cell. A real layer has a range of gaps, and boundaries and dirt, and can spread aside to make room. A co-reactant can also change it, as by hydrolysing a silane's remaining ligands. So these numbers don't say whether a real film grows. No barrier in a layer has been checked against a measurement. Forty cases on layers were searched again, from another seed and with twice the effort. In r²SCAN+rVV10, 76 bound states moved by 0.06 eV on average (5% of the binding), and three were lower by 0.2 to 0.9 eV. 126 reactions' tops moved by 0.15 eV (13% of their mean distance from the gas's level): 12 were lower by 0.2 to 1.3 eV, and 14 higher by 0.2 to 1.0. So the fastest rate at 250 °C moved over a hundredfold on 17 of 75 faces. Both searches share their potentials and their rules for sites, and can miss the same path. These are calculated steps on ideal slabs, and no forecast of whether or where a film grows, even where the methods agree. A rule that we built on such steps called 22 of 50 published cases of selective deposition rightly (44%), where always saying “no selectivity” gets 25."], "members": [{"member": "Hf(NMe₂)₄ [tetrakis(dimethylamido)hafnium]", "note": "Hf(NMe₂)₄ → C₈H₂₃HfN₄* + H*, by C–H scission.", "r²SCAN+rVV10": -2.28, "rev-vdW-DF2": -1.69, "optB88-vdW": -1.74}, {"member": "HfCl₄ [hafnium tetrachloride]", "note": "HfCl₄ → its products* (Hf–Cl parted). It's taken to have no barrier, which DFT didn't test."}, {"member": "MoCl₅ [molybdenum pentachloride]", "note": "MoCl₅ → MoCl₄* + Cl*, where the product has changes beyond this equation (1 more Cl parted from the Mo). Its top is a constrained structure, and no saddle. Somewhere on its path other bonds changed too, or an inhibitor was pushed up.", "r²SCAN+rVV10": -6.74, "rev-vdW-DF2": -6.07, "optB88-vdW": -5.98}], "agreement": {"margin": 0.1, "all methods": {"on_each_member's_sign": {"agree": 2, "disagree": 0}, "on_each_pair's_order": {"agree": 1, "disagree": 0}}, "rev-vdW-DF2 against r²SCAN+rVV10": {"on_each_member's_sign": {"agree": 2, "disagree": 0}, "on_each_pair's_order": {"agree": 1, "disagree": 0}, "mean_difference": 0.63, "mean_absolute_difference_as_percent_of_the_mean_size": 14.0, "mean_absolute_difference_in_changes_between_members_as_percent_of_their_mean_size": 1.8}, "optB88-vdW against r²SCAN+rVV10": {"on_each_member's_sign": {"agree": 2, "disagree": 0}, "on_each_pair's_order": {"agree": 1, "disagree": 0}, "mean_difference": 0.65, "mean_absolute_difference_as_percent_of_the_mean_size": 14.4, "mean_absolute_difference_in_changes_between_members_as_percent_of_their_mean_size": 4.9}}}]}